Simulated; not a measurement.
{"formula": "Sr3As2", "space_group": "Pnma", "property": "band gap", "method": {"name": "HSE06, without phonons or spin–orbit coupling, but for the values that name the coupling", "program": "dft", "known_error": "In our tests on 150 semiconductors to which it gave 1 to 4 eV, HSE06 missed the measured gap by 0.3 eV on average, and was up to about 1 eV too narrow in ionic ones."}, "values": {"band_gap_eV": 1.42, "gap_type": "direct", "valence_top_at": "Γ", "conduction_bottom_at": "Γ", "least_direct_gap_eV": 1.42, "band_gap_with_spin_orbit_eV": 1.38}, "structure": {"cell": {"a": 8.126, "b": 4.536, "c": 17.212}, "sites": [["Sr", "4c", 0.0178, 0.25, 0.106], ["Sr", "4c", 0.1425, 0.25, 0.7172], ["Sr", "4c", 0.369, 0.25, 0.9363], ["As", "4c", 0.1537, 0.25, 0.3007], ["As", "4c", 0.2681, 0.25, 0.5448]], "relaxed_in": "r²SCAN+rVV10", "starting_structure": "a guess, made by putting other elements into another crystal's structure, and relaxing or resizing it with learned potentials"}, "ground_state": {"method": "r²SCAN+rVV10", "program": "dft", "energy_above_hull_meV_per_atom": 0, "band_gap_eV": 1.2, "magnetic_order": "none"}, "notes_on_the_results": {"notes": ["The gap with spin–orbit coupling is HSE06's, less the 0.04 eV that the coupling takes from the gap in r²SCAN on this structure."]}, "run_times": {"this_property": ["HSE06 single point with band energies (20 atoms, 24 k-points, bands at 5 k-points): 46 s on 32 vCPUs (AMD EPYC).", "r²SCAN single point, 2 runs (20 atoms): 15 s (16 k-points) and 33 s (64 k-points) on 4 vCPUs (AMD EPYC).", "r²SCAN single point with band energies (20 atoms, 16 k-points, bands at 45 k-points): 21 s on 16 vCPUs (AMD EPYC).", "r²SCAN single point with band energies (20 atoms, 16 k-points, bands at 4 k-points): 16 s on 4 vCPUs (AMD EPYC).", "r²SCAN+SOC single point with band energies (20 atoms, 16 k-points, with a search for the band edges over many further k-points): 28 s on 16 vCPUs (AMD EPYC).", "Together these used 42 vCPU-minutes.", "Of these, the runs added for a study of the band edges with spin–orbit coupling (methods run: r²SCAN, r²SCAN+SOC) used 17 vCPU-minutes.", "A calculation may also rest on runs that weren't added for it."]}}